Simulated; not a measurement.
{"series": "Pt clusters on bare ZrN(100)", "what_changes": "the number of atoms", "about": "These values are gathered from the members' own records, and the series may have further members that aren't given here. A pair of members is compared in the methods that have both. The methods disagree on it if two put it in opposite orders, each by more than any stated margin, and it's otherwise too close to tell if one is within that margin. Signs are counted likewise. A percentage is null where the mean size is within the margin. Agreement between methods doesn't show that they're right.", "quantities": [{"quantity": "heaped less flat, for the whole cluster (positive if flat is lower), in eV", "methods_and_checks": ["Slab DFT in our DFT code, on the lowest flat and heaped clusters that a search with learned potentials and DFT found. Each semilocal method relaxed those, and any hybrid's or VASP's values are single points. A positive binding is a gain. One that breaks or much stretches a bond of the slab counts as reacted, and is used only where no other was found, or where most clusters react. A cluster is heaped if an atom sits on top of others, or stands over 1.2 Å above one and clearly further from the slab, so an upright one counts. Any other is called flat, and can be tilted, puckered or even three-dimensional. Either may be a saddle. This method missed our own marks against measurements. In r²SCAN+rVV10, dimers' binding on metals had a median error of 47% (0.09 eV; always guessing the measured median gives 34%), too strong in 6 of 14, with the right sign in 10 of 11 changes over 0.1 eV. Lone atoms' binding, nearly all on metals, had a median error of 26% (0.53 eV; always guessing the measured median gives 15%), too strong in 21 of 26, with the right sign in 48 of 62 changes over 0.1 eV. Whether the flat cluster of six is the lower gave the observed wetting in 50 of 59 pairs, and wrongly said 'wets' in 9 and 'does not wet' in 0, while guessing that metals alone are wetted gets 50. No nitride, silica or passivated face was among these. The search can miss a form's lowest cluster, and the slab, its mesh or a sheet's cell can be too small. A search of twice the effort from another seed, on 25 random pairs whose surface mostly stays intact, ended over 0.1 eV lower for 8 of 129 structures and as much higher for 1 (by at most 1.2 eV, or 11% of that one's binding against free atoms). It found 6 forms that the first hadn't, and missed 3. With a denser mesh (and a metal one layer thicker) or a wider sheet, the binding per atom of 12 clusters of four against free atoms moved by at most 0.09 eV (2%). Heaped less flat moved by at most 0.11 eV (10% of its mean size), but for one case whose new search missed the lowest heap, by 2.0 eV."], "members": [{"member": "2 atoms", "note": "Its own record lists doubts.", "r²SCAN+rVV10": 1.19, "RPBE": 0.7, "PBEsol": 0.69}, {"member": "3 atoms", "note": "Its own record lists doubts.", "r²SCAN+rVV10": 0.44, "RPBE": 0.35, "PBEsol": -0.29}, {"member": "4 atoms", "note": "Its own record lists doubts.", "r²SCAN+rVV10": 0.59, "RPBE": 0.77, "PBEsol": -0.36}, {"member": "5 atoms", "note": "Its own record lists doubts.", "r²SCAN+rVV10": 0.64, "RPBE": 0.96, "PBEsol": -0.52}, {"member": "6 atoms", "note": "Its own record lists doubts.", "r²SCAN+rVV10": 0.9, "RPBE": 0.74, "PBEsol": 0.16}], "agreement": {"margin": 0.05, "all methods": {"on_each_member's_sign": {"agree": 2, "disagree": 3}, "on_each_pair's_order": {"agree": 2, "disagree": 6, "too_close_to_tell": 2}}, "RPBE against r²SCAN+rVV10": {"on_each_member's_sign": {"agree": 5, "disagree": 0}, "on_each_pair's_order": {"agree": 4, "disagree": 3, "too_close_to_tell": 3}, "mean_difference": -0.048, "mean_absolute_difference_as_percent_of_the_mean_size": 33.0, "mean_absolute_difference_in_changes_between_members_as_percent_of_their_mean_size": 108.3}, "PBEsol against r²SCAN+rVV10": {"on_each_member's_sign": {"agree": 2, "disagree": 3}, "on_each_pair's_order": {"agree": 7, "disagree": 2, "too_close_to_tell": 1}, "mean_difference": -0.816, "mean_absolute_difference_as_percent_of_the_mean_size": 108.5, "mean_absolute_difference_in_changes_between_members_as_percent_of_their_mean_size": 85.1}}}, {"quantity": "binding of the last atom, against a lone adatom, in eV", "methods_and_checks": ["Slab DFT in our DFT code, on the lowest flat and heaped clusters that a search with learned potentials and DFT found. Each semilocal method relaxed those, and any hybrid's or VASP's values are single points. A positive binding is a gain. One that breaks or much stretches a bond of the slab counts as reacted, and is used only where no other was found, or where most clusters react. A cluster is heaped if an atom sits on top of others, or stands over 1.2 Å above one and clearly further from the slab, so an upright one counts. Any other is called flat, and can be tilted, puckered or even three-dimensional. Either may be a saddle. This method missed our own marks against measurements. In r²SCAN+rVV10, dimers' binding on metals had a median error of 47% (0.09 eV; always guessing the measured median gives 34%), too strong in 6 of 14, with the right sign in 10 of 11 changes over 0.1 eV. Lone atoms' binding, nearly all on metals, had a median error of 26% (0.53 eV; always guessing the measured median gives 15%), too strong in 21 of 26, with the right sign in 48 of 62 changes over 0.1 eV. Whether the flat cluster of six is the lower gave the observed wetting in 50 of 59 pairs, and wrongly said 'wets' in 9 and 'does not wet' in 0, while guessing that metals alone are wetted gets 50. No nitride, silica or passivated face was among these. The search can miss a form's lowest cluster, and the slab, its mesh or a sheet's cell can be too small. A search of twice the effort from another seed, on 25 random pairs whose surface mostly stays intact, ended over 0.1 eV lower for 8 of 129 structures and as much higher for 1 (by at most 1.2 eV, or 11% of that one's binding against free atoms). It found 6 forms that the first hadn't, and missed 3. With a denser mesh (and a metal one layer thicker) or a wider sheet, the binding per atom of 12 clusters of four against free atoms moved by at most 0.09 eV (2%). Heaped less flat moved by at most 0.11 eV (10% of its mean size), but for one case whose new search missed the lowest heap, by 2.0 eV."], "members": [{"member": "2 atoms", "note": "Its own record lists doubts.", "r²SCAN+rVV10": 0.24, "RPBE": 0.05, "PBEsol": 0.3}, {"member": "3 atoms", "note": "Its own record lists doubts.", "r²SCAN+rVV10": 0.7, "RPBE": 0.6, "PBEsol": 1.16}, {"member": "4 atoms", "note": "Its own record lists doubts.", "r²SCAN+rVV10": 0.64, "RPBE": 0.45, "PBEsol": 0.8}, {"member": "5 atoms", "note": "Its own record lists doubts.", "r²SCAN+rVV10": 0.53, "RPBE": 0.27, "PBEsol": 0.78}, {"member": "6 atoms", "note": "Its own record lists doubts.", "r²SCAN+rVV10": 0.89, "RPBE": 0.63, "PBEsol": 0.53}], "agreement": {"margin": 0.05, "all methods": {"on_each_member's_sign": {"agree": 4, "disagree": 0, "too_close_to_tell": 1}, "on_each_pair's_order": {"agree": 6, "disagree": 3, "too_close_to_tell": 1}}, "RPBE against r²SCAN+rVV10": {"on_each_member's_sign": {"agree": 4, "disagree": 0, "too_close_to_tell": 1}, "on_each_pair's_order": {"agree": 9, "disagree": 0, "too_close_to_tell": 1}, "mean_difference": -0.2, "mean_absolute_difference_as_percent_of_the_mean_size": 33.3, "mean_absolute_difference_in_changes_between_members_as_percent_of_their_mean_size": 26.5}, "PBEsol against r²SCAN+rVV10": {"on_each_member's_sign": {"agree": 5, "disagree": 0}, "on_each_pair's_order": {"agree": 6, "disagree": 3, "too_close_to_tell": 1}, "mean_difference": 0.114, "mean_absolute_difference_as_percent_of_the_mean_size": 43.0, "mean_absolute_difference_in_changes_between_members_as_percent_of_their_mean_size": 124.5}}}, {"quantity": "energy per atom over the bulk metal, in eV", "methods_and_checks": ["Slab DFT in our DFT code, on the lowest flat and heaped clusters that a search with learned potentials and DFT found. Each semilocal method relaxed those, and any hybrid's or VASP's values are single points. A positive binding is a gain. One that breaks or much stretches a bond of the slab counts as reacted, and is used only where no other was found, or where most clusters react. A cluster is heaped if an atom sits on top of others, or stands over 1.2 Å above one and clearly further from the slab, so an upright one counts. Any other is called flat, and can be tilted, puckered or even three-dimensional. Either may be a saddle. This method missed our own marks against measurements. In r²SCAN+rVV10, dimers' binding on metals had a median error of 47% (0.09 eV; always guessing the measured median gives 34%), too strong in 6 of 14, with the right sign in 10 of 11 changes over 0.1 eV. Lone atoms' binding, nearly all on metals, had a median error of 26% (0.53 eV; always guessing the measured median gives 15%), too strong in 21 of 26, with the right sign in 48 of 62 changes over 0.1 eV. Whether the flat cluster of six is the lower gave the observed wetting in 50 of 59 pairs, and wrongly said 'wets' in 9 and 'does not wet' in 0, while guessing that metals alone are wetted gets 50. No nitride, silica or passivated face was among these. The search can miss a form's lowest cluster, and the slab, its mesh or a sheet's cell can be too small. A search of twice the effort from another seed, on 25 random pairs whose surface mostly stays intact, ended over 0.1 eV lower for 8 of 129 structures and as much higher for 1 (by at most 1.2 eV, or 11% of that one's binding against free atoms). It found 6 forms that the first hadn't, and missed 3. With a denser mesh (and a metal one layer thicker) or a wider sheet, the binding per atom of 12 clusters of four against free atoms moved by at most 0.09 eV (2%). Heaped less flat moved by at most 0.11 eV (10% of its mean size), but for one case whose new search missed the lowest heap, by 2.0 eV."], "members": [{"member": "2 atoms", "note": "Its own record lists doubts.", "r²SCAN+rVV10": 0.68, "RPBE": 0.43, "PBEsol": 1.07}, {"member": "3 atoms", "note": "Its own record lists doubts.", "r²SCAN+rVV10": 0.49, "RPBE": 0.24, "PBEsol": 0.73}, {"member": "4 atoms", "note": "Its own record lists doubts.", "r²SCAN+rVV10": 0.41, "RPBE": 0.18, "PBEsol": 0.65}, {"member": "5 atoms", "note": "Its own record lists doubts.", "r²SCAN+rVV10": 0.38, "RPBE": 0.18, "PBEsol": 0.61}, {"member": "6 atoms", "note": "Its own record lists doubts.", "r²SCAN+rVV10": 0.3, "RPBE": 0.12, "PBEsol": 0.62}], "agreement": {"margin": 0.04, "all methods": {"on_each_member's_sign": {"agree": 5, "disagree": 0}, "on_each_pair's_order": {"agree": 7, "disagree": 0, "too_close_to_tell": 3}}, "RPBE against r²SCAN+rVV10": {"on_each_member's_sign": {"agree": 5, "disagree": 0}, "on_each_pair's_order": {"agree": 9, "disagree": 0, "too_close_to_tell": 1}, "mean_difference": -0.222, "mean_absolute_difference_as_percent_of_the_mean_size": 49.1, "mean_absolute_difference_in_changes_between_members_as_percent_of_their_mean_size": 21.8}, "PBEsol against r²SCAN+rVV10": {"on_each_member's_sign": {"agree": 5, "disagree": 0}, "on_each_pair's_order": {"agree": 7, "disagree": 0, "too_close_to_tell": 3}, "mean_difference": 0.284, "mean_absolute_difference_as_percent_of_the_mean_size": 62.8, "mean_absolute_difference_in_changes_between_members_as_percent_of_their_mean_size": 46.0}}}]}